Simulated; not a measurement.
{"formula": "Ti5TaRh6", "space_group": "Immm", "property": "plasma frequency and Fermi velocity", "method": {"name": "r²SCAN", "program": "The DFT code and BoltzTraP2 26.3.1", "known_error": "In our tests on 28 metals, its plasma frequencies missed the measured ones by 13% in the median and were mostly too high, most of all in the magnets Fe and FeSn, at 1.7 and 2.6 times the measured."}, "notes": ["BoltzTraP2 interpolated the bands from 1319 irreducible k-points. The sums over the Fermi surface are at 300 K, without spin–orbit coupling. The plasma frequency is Drude's, unscreened. All electrons are taken to have one mean free path λ, which isn't calculated. Correlations that make electrons heavier are left out.", "These are the figures of the magnetic order that is given, and can change much with that order."], "caution": "The crystal's structure or ground state is in some doubt; see the notes after the results.", "values": {"plasma_frequency_eV": 3.33, "rms_fermi_velocity_1e5_m_per_s": 3.51, "resistivity_times_mean_free_path_1e-16_ohm_m2": 19.0, "lowest_plasma_frequency_eV": 3.06, "highest_plasma_frequency_eV": 3.47, "resistivity_times_mean_free_path_along_best_axis_1e-16_ohm_m2": 14.5, "resistivity_times_mean_free_path_along_worst_axis_1e-16_ohm_m2": 26.7}, "structure": {"cell": {"a": 4.202, "b": 6.944, "c": 12.194}, "sites": [["Ti", "2a", 0, 0, 0], ["Ti", "4i", 0, 0, 0.3552], ["Ti", "4j", 0.5, 0, 0.1857], ["Ta", "2d", 0.5, 0, 0.5], ["Rh", "4h", 0, 0.287, 0.5], ["Rh", "8l", 0, 0.2263, 0.1675]], "relaxed_in": "r²SCAN", "starting_structure": "a guess, made by putting other elements into another crystal's structure, and relaxing or resizing it with learned potentials"}, "ground_state": {"method": "r²SCAN", "program": "dft", "energy_above_hull_meV_per_atom": 0, "magnetic_order": "antiferromagnetic"}, "notes_on_the_results": {"notes": ["The plasma frequency is 3.47 eV along b, 3.43 along a and 3.06 along c, with a root mean square of 3.33. On their own k-mesh, these sums have 0.51 states per eV and atom at the Fermi level.", "The resistivity times λ is 14.5 × 10⁻¹⁶ Ω m² along b, 19.3 along a and 26.7 along c, with a harmonic mean of 19.0.", "The remaining notes are on the crystal's structure and ground state.", "Only some starts reach its moments, and DFT often gives such a metal moments that the real one lacks, so this one's may not be real."]}, "run_times": {"this_property": ["r²SCAN single point with band energies, 9 runs (12 atoms, 480 k-points, spin-polarised): from 39 s (bands at 93 k-points) to 2.0 min (bands at 440 k-points) on 16 vCPUs (AMD EPYC), summing to 12 min.", "BoltzTraP2, band interpolation and Boltzmann transport, 4 runs (12 atoms, 14 bands): from 7 s (93 irreducible k-points) to 16 s (1,319 irreducible k-points) on 4 vCPUs (Intel Xeon), summing to 38 s.", "Together these used 3.1 vCPU-hours."]}}